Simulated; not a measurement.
{"series": "Pairs of Ge on a site of Zr with a defect on a site of O in monoclinic ZrO2, at the charge +1", "what_changes": "the partner", "about": "These values are gathered from the members' own records, and the series may have further members that aren't given here. A pair of members is compared in the methods that have both. The methods disagree on it if two put it in opposite orders, each by more than any stated margin, and it's otherwise too close to tell if one is within that margin. Signs are counted likewise. A percentage is null where the mean size is within the margin. Agreement between methods doesn't show that they're right.", "quantities": [{"quantity": "the relaxation volume with the Fermi level tied to the conduction band's edge, in Å³", "methods_and_checks": ["Plane-wave PAW DFT, from supercells' stresses, with each method on its own lattice. Against measurements, and as a share of their mean size, HSE06 missed the volumes of 12 dopants in Si, Ge, GaAs and diamond by 20% on average, the pressure shifts of 16 levels in Si, Ge, GaAs and InP by 19%, and the traceless dipoles of 6 defects in Si and diamond by 26%, with every clear sign right. Most of those levels' shifts are largely the band's own. No other host was checked, and so no oxide or nitride."], "members": [{"member": "Cl on a site of O", "HSE06": 6.3, "DD-r²SCAN": 6.9, "r²SCAN": 7.0}, {"member": "F on a site of O", "HSE06": -1.4, "DD-r²SCAN": -1.0, "r²SCAN": -0.9}, {"member": "N on a site of O", "HSE06": -1.0, "DD-r²SCAN": -0.4, "r²SCAN": -0.1}], "agreement": {"margin": 0.7, "all methods": {"on_each_member's_sign": {"agree": 2, "disagree": 0, "too_close_to_tell": 1}, "on_each_pair's_order": {"agree": 2, "disagree": 0, "too_close_to_tell": 1}}, "DD-r²SCAN against HSE06": {"on_each_member's_sign": {"agree": 2, "disagree": 0, "too_close_to_tell": 1}, "on_each_pair's_order": {"agree": 2, "disagree": 0, "too_close_to_tell": 1}, "mean_difference": 0.533, "mean_absolute_difference_as_percent_of_the_mean_size": 18.4, "mean_absolute_difference_in_changes_between_members_as_percent_of_their_mean_size": 2.6}, "r²SCAN against HSE06": {"on_each_member's_sign": {"agree": 2, "disagree": 0, "too_close_to_tell": 1}, "on_each_pair's_order": {"agree": 2, "disagree": 0, "too_close_to_tell": 1}, "mean_difference": 0.7, "mean_absolute_difference_as_percent_of_the_mean_size": 24.1, "mean_absolute_difference_in_changes_between_members_as_percent_of_their_mean_size": 5.2}}}]}